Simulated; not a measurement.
{"reaction": "Pt(MeCp)(CH3)3 + F → Pt(cyclo[C(CH2)CHCHCHCH])(CH3)3 + HF", "what": "Abstraction in the gas: F takes H from C.", "abbreviations": {"MeCp": "methylcyclopentadienyl, C6H7"}, "about": "One reaction of two uncharged molecules in the gas. The first is a precursor for atomic layer or chemical vapour deposition, a fragment of one or the product of its earlier exchanges, and the other a co-reactant, etchant, by-product or radical that it may meet. Such reactions run where doses overlap, and are only analogues of those on a surface. The reaction was listed by rule, so the same pair may react faster in another way, and its molecules may never have been made. Each is taken as a monomer, though some, such as BH3 and many of Al's, dimerise. Formulas show which atoms are joined, and no multiple bonds.", "method": {"program": "PySCF 2.15.1, in Gaussian basis sets with density fitting. Elements beyond Kr have scalar-relativistic core potentials, and lighter ones no relativity.", "search": "The learned potential OrbMol-v2 searched each molecule's shapes, conformers and spins. It sought the path from random guesses with the bonds half made, and by drawing the free molecules together, and followed each saddle down on both sides. Isomers of one complex are taken to interconvert freely.", "structures": "The lowest few forms of each molecule and the lowest path's saddles were relaxed in ωB97X-D3(BJ), in def2-TZVP with def2-SVP on C and H. So were that path's intermediates, and the reactants' complex and the deepest one where the potential binds them by over 34 kJ/mol, in one whole spin. That functional also gave the harmonic vibrations (by finite differences), the dipoles, the Mayer bond orders and the Hirshfeld charges, whose free atoms are spherical, spin-restricted Hartree–Fock ones.", "energies": "Single points on those structures in def2-TZVPD, with no counterpoise correction. ωB97M-V is the main method, and each molecule has the spin that is lowest in it. Open shells are unrestricted, and so is a singlet saddle, pair's complex or molecule with a partly filled d shell, where ωB97X-D3(BJ) finds that lower. Those states were tested for stability only in that functional, from which the others start. The d⁰ molecules of Cr, Ru and Os were tested too, unless a doubt says otherwise, but are taken as open shells only where all four functionals prefer that by 8 kJ/mol or more, since exact exchange favours it. Other singlet molecules are restricted and untested. r²SCAN has no exact exchange, and usually puts barriers too low. Spin–orbit coupling is left out, but for the levels of free O, OH and halogen atoms, which are from separate first-order PBE0 runs in our DFT code.", "thermal_terms": "Ideal gases at 1 bar, of rigid rotors with unscaled harmonic vibrations, each in one conformer. The entropy of modes under about 100 cm⁻¹ is damped by Grimme's formula. All the methods share these terms.", "rates": "Transition-state theory from the free reactants over each saddle, with Eckart's tunnelling. That is in series with their meeting, as hard spheres 5 Å across, and with the products' parting, by detailed balance with such a meeting (or for a single product, with its falling apart at kT/h). They're forward rates, in the limit of high pressure, with any complex in a steady state. An error of 10 kJ/mol changes one eightfold at 300 °C. The shared entropies' error can be tenfold too, and isn't in the spread."}, "known_errors": ["Against measurements on small molecules, ωB97M-V missed three of our five marks. Its reaction enthalpies are off by 7 kJ/mol on average (8%) in 27 cases with no transition metal, which passed, and by 20 (24%) in 14 with one, which missed. Its 16 rates of abstraction are off threefold on average, which passed. Its 12 other rates are off twentyfold, and their changes between like cases by 106%, which missed. The worst are its only two of transition metals: Ti(NMe2)4 with NH3 is ten million times too slow, for no known reason, and Fe(CO)4 with H2, which changes spin, 20,000 times too fast. Its 20 activation energies are off by 7 kJ/mol (42%), which missed. In that order CCSD(T), which lacks that Ti case, is off by 6%, 16%, elevenfold, eightfold and 21%. Four more cases have no calculated rate. Nearly all the rates are of silanes and germanes, and none is of Mo, W, Ru, Rh or Ir, nor of an exchange between centres, a silylation, an addition to an oxo or a transfer of O.", "In 47 random cases with a rate, most of them small, a separate search from other random starts gave one over ten times higher in 1 (2%), by 300,000 times, and over ten times lower in 2.", "DFT refines only the potential's lowest saddle for a stage, unless that fails. "], "molecules": {"Pt(MeCp)(CH3)3": {"spin": "singlet", "reacting_bonds": ["C–H 1.10 Å, order 0.95"], "charges_e": ["Pt +0.49", "C -0.11"], "dipole_D": 1.75, "symmetry_number": 1}, "F": {"spin": "doublet", "dipole_D": 0.0, "symmetry_number": 1}, "Pt(cyclo[C(CH2)CHCHCHCH])(CH3)3": {"spin": "doublet", "charges_e": ["Pt +0.49"], "dipole_D": 1.18, "symmetry_number": 1}, "HF": {"spin": "singlet", "reacting_bonds": ["F–H 0.93 Å, order 0.97"], "charges_e": ["F -0.22"], "dipole_D": 1.9, "symmetry_number": 1}}, "reaction_enthalpy_at_298_K_kJ_mol": {"ωB97M-V": -173.6, "PW6B95-D3(BJ)": -181.3, "PBE0-D3(BJ)": -179.0, "r²SCAN-D4": -194.5, "range": "20.9 kJ/mol, 11% of their mean size", "signs": "agree"}, "of_which_zero_point_kJ_mol": -11.1, "reaction_entropy_at_298_K_J_mol_K": 16.8, "ωB97M-V_reaction_free_energy_at_1_bar_kJ_mol": {"100 °C": -180.3, "200 °C": -182.8, "300 °C": -185.5, "400 °C": -188.4}, "paths": [{"whole_spin": "doublet", "tries": 88, "path": "The lowest found. A lower one may exist.", "stages": [{"no_barrier": "On the potential the free reactants can fall together into the products' complex with no barrier. ωB97X-D3(BJ) single points at 17 places on that approach, from +9 to -167 kJ/mol over those molecules in their lowest spins, show none over 4 kJ/mol, though one between two of them wouldn't show, and that functional and basis tend to bind more than ωB97M-V does."}], "lowest_complexes_found": [{"what": "the reactants' complex", "enthalpy_over_the_free_reactants_at_298_K_kJ_mol": {"ωB97M-V": -184.6, "PW6B95-D3(BJ)": -184.3, "PBE0-D3(BJ)": -181.9, "r²SCAN-D4": -220.0, "range": "38.1 kJ/mol, 20% of their mean size", "signs": "agree"}, "entropy_at_298_K_J_mol_K": -112.8, "parting": ["C–H 1.10 Å, order 0.93"], "forming": ["F–H 2.40 Å, order 0.00"], "other_bonds_between_the_two": ["Pt–F 2.04 Å, order 0.50"], "charge_on_the_first_reactants_atoms_e": 0.4, "spin_on_them": 0.98}]}], "rates": {"no_saddle": "The methods enter only by the reaction's free energy, so their agreement says nothing of the rate's error.", "°C": [100, 200, 300, 400], "log10_rate_constant_cm3_per_molecule_and_s": {"hard spheres": [-9.3, -9.2, -9.2, -9.2]}, "ωB97M-V_log10_chance_per_collision": [0.0, 0.0, 0.0, 0.0], "ωB97M-V_limited_at_300_°C_by": "the reactants' meeting, so this is only a ceiling, and the need to line up can make the real rate far lower"}, "run_times": ["search over shapes, conformers and spins, with the learned potential OrbMol-v2, 2 runs (25 to 26 atoms): 103 to 144 s each on 16 vCPUs (AMD EPYC, Intel Xeon).", "ωB97X-D3(BJ) relaxations and vibrations, and single points in four functionals, in PySCF, 2 runs (25 to 26 atoms): 2,424 to 5,973 s each on 8 vCPUs (AMD EPYC, Intel Xeon).", "ωB97X-D3(BJ) relaxations and vibrations, and single points in four functionals, in PySCF, 2 runs (1 to 2 atoms): 7 to 10 s each on 4 vCPUs (AMD EPYC, Intel Xeon).", "search over shapes, conformers and spins, with the learned potential OrbMol-v2 (2 atoms): 12 s on 4 vCPUs (AMD EPYC).", "search for a reaction's path, with the learned potential OrbMol-v2 (27 atoms): 1,022 s on 16 vCPUs (AMD EPYC).", "ωB97X-D3(BJ) single points along a path, in PySCF (27 atoms): 1,659 s on 8 vCPUs (AMD EPYC).", "ωB97X-D3(BJ) relaxation of a complex, its vibrations, and single points in four functionals, in PySCF (27 atoms): 8,089 s on 8 vCPUs (AMD EPYC)."]}